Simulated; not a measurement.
{"formula": "Fr3RhF7", "space_group": "P4/mbm", "property": "relaxed structure and formation energy", "method": {"name": "r²SCAN", "program": "dft", "known_error": "On oxides and halides in our tests, it missed measured formation enthalpies by 0.07 eV per atom and volumes by 1% on average."}, "notes": ["A learned potential took the relaxation's first steps, and DFT finished it. No distortion of lower symmetry was looked for, except any that an order of spins or orbitals brings, so the crystal may be unstable against one.", "The values with spin–orbit coupling rest on a further run, with no atom moved and the spins started along c. All the others leave it out.", "The hull is built from a list of measured and predicted phases of these elements, in the same method. Most of those were relaxed by a learned potential and then loosely by DFT, which in a few left the potential's cell as it was.", "A label such as Fr1 counts that element's sites, in the structure's order.", "The formation energy is relative to bcc Fr (a calculated form, as the solid has never been made), fcc Rh and F₂ molecules.", "Our list of phases has no other structure of this formula, so none was compared.", "Nearly all the compounds of Fr from which the hull is built are copies of like elements' compounds, so a missing competing phase is likelier than usual.", "Francium has no stable isotope, so this crystal is radioactive.", "The magnetic orders were compared without spin–orbit coupling, which is strong on Rh, and can change which is lowest.", "r²SCAN can choose the wrong magnetic order, or give one to a crystal that really has none."], "caution": "Some of these results are doubtful; see the notes after them.", "structure": {"cell": {"a": 8.554, "c": 6.477}, "sites": [["Fr", "2a", 0, 0, 0], ["Fr", "4h", 0.189, 0.689, 0.5], ["Rh", "2d", 0, 0.5, 0], ["F", "2b", 0, 0, 0.5], ["F", "4g", 0.1573, 0.6573, 0], ["F", "8k", 0.3875, 0.8875, 0.211]], "relaxed_in": "r²SCAN", "before_relaxation": {"source": "a guess, made by putting other elements into another crystal's structure, with its cell estimated from like compounds, by learned potentials and a fit to DFT's volumes", "space_group": "P4/mbm", "cell": {"a": 8.618, "c": 6.352}, "sites": [["Fr", "2a", 0, 0, 0], ["Fr", "4h", 0.1879, 0.6879, 0.5], ["Rh", "2d", 0, 0.5, 0], ["F", "2b", 0, 0, 0.5], ["F", "4g", 0.1605, 0.6605, 0], ["F", "8k", 0.3875, 0.8875, 0.2209]]}}, "values": {"formation_energy_eV_per_atom": -2.5, "energy_above_hull_meV_per_atom": 0, "band_gap_eV": 0.44, "gap_is_direct": true, "least_direct_gap_eV": 0.44, "density_g_per_cm3": 6.34, "volume_Å3_per_atom": 21.55, "magnetic_order": "ferromagnetic", "kind_of_order_is_decided_in_this_method": false, "net_moment_μB_per_formula_unit": 1.0, "formation_energy_with_spin_orbit_eV_per_atom": -2.502, "band_gap_with_spin_orbit_eV": 0.42, "dimensions_of_bonding": 3, "is_polar": false, "nearest_neighbours_Å": {"Rh–F": 1.9, "Fr–F": 3.04}, "neighbours": {"Fr1": "14 F (4 at 3.23, 2 at 3.24 and 8 at 3.71 Å)", "Fr2": "10 F at 3.04 to 3.26 Å", "Rh": "6 F (2 at 1.90 and 4 at 1.93 Å) [RhF₆ octahedron]", "F1": "6 Fr (4 at 3.11 and 2 at 3.24 Å)", "F2": "1 Rh at 1.90 Å and 4 Fr (2 at 3.23 and 2 at 3.26 Å)", "F3": "1 Rh at 1.93 Å and 5 Fr (1 at 3.04, 2 at 3.25 and 2 at 3.71 Å)"}, "shortest_distances_of_other_pairs_Å": {"Fr–Rh": 3.96}, "lowest_mixture_of_other_formulas": [{"formula": "Fr2RhF6", "space_group": "Fm-3m", "share_of_atoms": 0.818, "formation_energy_eV_per_atom": -2.438, "structure_is_by_analogy": true}, {"formula": "FrF", "space_group": "Fm-3m", "share_of_atoms": 0.182, "formation_energy_eV_per_atom": -2.761, "structure_is_by_analogy": true}], "energy_above_that_mixture_meV_per_atom": -3}, "notes_on_the_results": {"notes": ["The lowest orders that were compared lie within 1 meV per magnetic atom of each other, so in this method the crystal would order only below about 10 K, if at all, unless other pairs of spins couple more strongly.", "The relaxed crystal is itself among the listed phases, one built by analogy with a form of Cs₃RhF₇.", "The magnetic order is undecided, since the lowest states are too close to rank with confidence.", "The band gap is direct, at Z. Both edges of the gap belong to the minority spin. The valence bands are as high at M, to within 0.01 eV.", "Without a U, the gap in r²SCAN of a compound with moments on an open d shell can be several times too narrow."]}, "run_times": {"relaxation_and_ground_state": ["The learned potential PET-MAD, first guess at the structure, which DFT may not use (22 atoms): 15 s on 4 vCPUs (Intel Xeon).", "r²SCAN single point, 6 runs (22 atoms): from 33 s (24 k-points, light settings) to 85 s (24 k-points, spin-polarised, light settings) on 4 vCPUs (Intel Xeon), summing to 6.6 min.", "r²SCAN single point, 7 runs (spin-polarised): from 19 s (44 atoms, 12 k-points, light settings) to 49 s (22 atoms, 72 k-points) on 16 vCPUs, summing to 3.8 min.", "r²SCAN relaxation (22 atoms, 54 k-points, spin-polarised, 6 steps): 2.3 min on 16 vCPUs (Intel Xeon).", "r²SCAN single point with band energies, 4 runs (22 atoms, spin-polarised): from 15 s (24 k-points, bands at 13 k-points) to 72 s (72 k-points, bands at 55 k-points) on 16 vCPUs, summing to 2.4 min.", "r²SCAN+SOC single point with band energies (22 atoms, 24 k-points, bands at 13 k-points): 5.0 min on 16 vCPUs (Intel Xeon).", "Together these used 4.0 vCPU-hours."]}}